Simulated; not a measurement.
{"formula": "Cs5PtAs2", "space_group": "P6_3/mmc", "property": "Bader charges", "method": {"name": "r²SCAN+rVV10, with Bader's analysis of the density", "program": "our DFT code", "known_error": "In our tests on over 100 crystals, our DFT code's and VASP's mean charges of an element differed by 0.01 e in the median, and by about 0.3 e at most, in perchlorates, where our DFT code's match a calculation with all the electrons."}, "notes": ["Sites are numbered by element in the order of the structure's list, and are given only where an element's atoms differ by 0.05 e or more.", "A Bader charge is not an oxidation state: in a salt it's usually smaller, and in an alloy it also counts how the atoms share the space.", "Our own script averages the atoms' charges, and gives any maximum of the density on a bond between two like atoms of a non-metal or metalloid to those atoms.", "Electrons between the atoms, as in an electride, count as an atom's unless the density has a maximum there.", "The values leave out spin–orbit coupling.", "The remaining notes are on the crystal's structure and ground state.", "r²SCAN+rVV10 can give a metal moments that are too large, or that the real one lacks, and can choose the wrong order."], "caution": "The crystal's structure or ground state is in some doubt; see the notes after the results.", "structure": {"cell": {"a": 6.118, "c": 19.976}, "sites": [["Cs", "2c", "1/3", "2/3", 0.25], ["Cs", "4e", 0, 0, 0.1551], ["Cs", "4f", "1/3", "2/3", 0.05], ["Pt", "2d", "1/3", "2/3", 0.75], ["As", "4f", "1/3", "2/3", 0.6289]], "relaxed_in": "r²SCAN+rVV10", "starting_structure": "a guess, made by putting other elements into another crystal's structure, and relaxing or resizing it with learned potentials"}, "values": {"mean_charges_e": {"Cs": 0.66, "Pt": -0.88, "As": -1.21}, "charges_of_unlike_sites_e": {"Cs1": 0.71, "Cs2": 0.67, "Cs3": 0.63}, "mean_basin_volumes_Å3": {"Cs": 40.0, "Pt": 33.7, "As": 43.8}}, "ground_state": {"method": "r²SCAN+rVV10", "program": "our DFT code", "energy_above_hull_meV_per_atom": 0, "magnetic_order": "ferromagnetic", "kind_of_order_is_decided_in_this_method": false}, "notes_on_the_results": {"notes": ["The remaining notes are on the crystal's structure and ground state.", "The magnetic order is undecided, since the lowest states are too close to rank with confidence."]}, "run_times": {"this_property": ["Our DFT code, r²SCAN+rVV10 single point with Bader charges (16 atoms, 256 k-points, spin-polarised): 1.8 min on 16 vCPUs (Intel Xeon)."]}}